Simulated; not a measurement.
{"formula": "BaBAsS4", "space_group": "Pnma", "property": "Bader charges", "method": {"name": "r²SCAN+rVV10, with Bader's analysis of the density", "program": "our DFT code", "known_error": "In our tests on over 100 crystals, our DFT code's and VASP's mean charges of an element differed by 0.01 e in the median, and by about 0.3 e at most, in perchlorates, where our DFT code's match a calculation with all the electrons."}, "notes": ["Sites are numbered by element in the order of the structure's list, and are given only where an element's atoms differ by 0.05 e or more.", "A Bader charge is not an oxidation state: in a salt it's usually smaller, and in an alloy it also counts how the atoms share the space.", "Our own script averages the atoms' charges, and gives any maximum of the density on a bond between two like atoms of a non-metal or metalloid to those atoms.", "The remaining notes are on the crystal's structure and ground state.", "The gap in r²SCAN+rVV10 is typically 20 to 30% too narrow, by our tests."], "structure": {"cell": {"a": 9.589, "b": 6.13, "c": 11.722}, "sites": [["Ba", "4c", 0.0233, 0.25, 0.1697], ["B", "4c", 0.3095, 0.25, 0.955], ["As", "4c", 0.1967, 0.25, 0.524], ["S", "4c", 0.3416, 0.25, 0.1034], ["S", "4c", 0.4139, 0.25, 0.5872], ["S", "8d", 0.214, 0.5002, 0.3731]], "relaxed_in": "r²SCAN+rVV10", "starting_structure": "a guess, made by putting other elements into another crystal's structure, and relaxing or resizing it with learned potentials"}, "values": {"mean_charges_e": {"Ba": 1.54, "B": 1.8, "As": 0.89, "S": -1.06}, "charges_of_unlike_sites_e": {"S1": -1.25, "S2": -0.95, "S3": -1.02}, "mean_basin_volumes_Å3": {"Ba": 26.4, "B": 4.1, "As": 21.5, "S": 29.7}}, "ground_state": {"method": "r²SCAN+rVV10", "program": "our DFT code", "energy_above_hull_meV_per_atom": 0, "magnetic_order": "none"}, "run_times": {"this_property": ["Our DFT code, r²SCAN+rVV10 single point with Bader charges (28 atoms, 60 k-points): 27 s on 16 vCPUs (AMD EPYC)."]}}